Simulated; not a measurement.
{"formula": "SrAu2F12", "space_group": "P-4m2", "property": "phonon spectrum", "method": {"name": "harmonic phonons by finite displacements in r²SCAN+rVV10", "program": "Our DFT code for the forces and phonopy 4.13 for the interpolation, with our own scripts for the force constants and sums", "known_error": "In our tests of r²SCAN, 11 of 136 crystals with a measured structure had an imaginary mode, and in 7 crystals whose lowest mode was at 20i to 73i cm⁻¹, VASP's lay within 9 cm⁻¹ of it."}, "notes": ["The force constants are from frozen waves at 6 distinct wavevectors, on a superlattice that is at least 12 Å across.", "The LO–TO splitting is from Born charges and ε∞ found by perturbation theory in our DFT code with r²SCAN.", "The optical frequencies at Γ are without the shift of the longitudinal modes.", "The zone's boundary is listed only where a wave doubles the cell.", "The dispersion's lines are in the reciprocal axes of the conventional cell, and run from Γ up to the wave that doubles the primitive cell. A point with * is interpolated, which is least sure for the lowest branches, and can make a real mode imaginary. At ζ = 0 the longitudinal modes have their shift for that direction.", "A negative frequency is an imaginary one.", "The values leave out spin–orbit coupling.", "The remaining notes are on the crystal's structure and ground state.", "In our tests on compounds of Rh, Ir, Pd, Pt or Au with oxygen or a halogen, the gap in r²SCAN+rVV10 was typically 30 to 50% narrower than HSE06's, which may itself be too wide.", "With spin–orbit coupling a gap in r²SCAN+rVV10 is usually too narrow, so it needn't be nearer the real one than the gap without."], "caution": "Some of these results are doubtful; see the notes after them.", "structure": {"cell": {"a": 6.08, "c": 6.505}, "sites": [["Sr", "1a", 0, 0, 0], ["Au", "2g", 0, 0.5, 0.2587], ["F", "2g", 0, 0.5, 0.549], ["F", "2g", 0, 0.5, 0.9637], ["F", "8l", 0.2087, 0.2647, 0.2491]], "relaxed_in": "r²SCAN+rVV10", "starting_structure": "a guess, made by putting other elements into another crystal's structure, and relaxing or resizing it with learned potentials"}, "values": {"has_imaginary_modes": true, "most_imaginary_frequency_cm-1": -56, "most_imaginary_at": "Γ", "highest_frequency_cm-1": 681, "optical_frequencies_at_gamma_cm-1": [-56, -56, 63, 63, 63, 89, 93, 93, 96, 125, 125, 126, 186, 186, 216, 216, 237, 237, 240, 241, 247, 247, 249, 253, 265, 265, 284, 299, 311, 311, 589, 589, 590, 592, 604, 604, 631, 631, 640, 640, 654, 655], "highest_longitudinal_frequency_at_gamma_cm-1": 681, "frequencies_at_zone_boundary_cm-1": {"M": [-41, -31, 12, 27, 27, 40, 66, 72, 84, 84, 95, 97, 129, 140, 140, 181, 198, 207, 231, 232, 241, 241, 241, 242, 248, 248, 252, 262, 267, 287, 287, 312, 326, 589, 589, 592, 592, 604, 604, 627, 636, 639, 654, 654, 655], "Z": [-39, -39, 32, 32, 36, 48, 48, 65, 82, 82, 90, 95, 126, 126, 140, 195, 195, 209, 209, 237, 237, 242, 245, 247, 249, 249, 249, 264, 264, 296, 297, 311, 311, 589, 589, 591, 592, 602, 604, 632, 632, 638, 638, 673, 677], "X": [-37, -13, 20, 39, 45, 45, 47, 71, 79, 80, 94, 94, 128, 132, 134, 193, 195, 208, 216, 233, 236, 243, 243, 248, 248, 250, 251, 264, 268, 289, 291, 311, 323, 589, 590, 592, 593, 601, 602, 627, 636, 644, 654, 654, 659], "R": [-36, -11, 15, 38, 44, 45, 55, 77, 79, 87, 95, 96, 125, 129, 133, 195, 197, 211, 222, 232, 236, 241, 241, 244, 247, 248, 255, 264, 265, 290, 290, 311, 322, 589, 590, 591, 592, 601, 601, 627, 630, 636, 638, 674, 679], "A": [-32, 27, 34, 34, 40, 47, 54, 72, 77, 85, 85, 86, 134, 136, 136, 193, 198, 211, 219, 230, 241, 241, 241, 248, 248, 248, 248, 264, 265, 287, 287, 312, 326, 589, 589, 592, 592, 602, 602, 631, 632, 644, 649, 667, 667]}, "dispersion_cm-1": {"(ζ, 0, 0)": {"ζ = 0": [-56, -47, 0, 0, 0, 63, 63, 63, 89, 93, 94, 96, 125, 126, 144, 186, 187, 217, 218, 237, 237, 240, 241, 247, 247, 249, 253, 265, 267, 284, 299, 311, 319, 589, 589, 590, 592, 604, 604, 631, 637, 640, 654, 655, 660], "ζ = 1/4*": [-48, -38, 22, 24, 30, 53, 57, 66, 83, 90, 93, 96, 124, 129, 140, 189, 191, 213, 217, 235, 236, 241, 245, 246, 248, 248, 252, 265, 267, 285, 296, 311, 321, 589, 590, 591, 592, 602, 603, 629, 638, 640, 654, 655, 660], "ζ = 1/2": [-37, -13, 20, 39, 45, 45, 47, 71, 79, 80, 94, 94, 128, 132, 134, 193, 195, 208, 216, 233, 236, 243, 243, 248, 248, 250, 251, 264, 268, 289, 291, 311, 323, 589, 590, 592, 593, 601, 602, 627, 636, 644, 654, 654, 659]}, "(ζ, ζ, 0)": {"ζ = 0": [-56, -47, 0, 0, 0, 63, 63, 63, 89, 93, 94, 96, 125, 126, 144, 186, 187, 217, 218, 237, 237, 240, 241, 247, 247, 249, 253, 265, 267, 284, 299, 311, 319, 589, 589, 590, 592, 604, 604, 631, 637, 640, 654, 655, 660], "ζ = 1/4*": [-41, -33, -12, 37, 40, 48, 52, 69, 83, 87, 93, 97, 121, 137, 139, 185, 199, 205, 222, 233, 239, 240, 244, 246, 246, 251, 252, 265, 266, 285, 293, 312, 323, 589, 589, 592, 593, 602, 602, 630, 638, 640, 654, 655, 656], "ζ = 1/2": [-41, -31, 12, 27, 27, 40, 66, 72, 84, 84, 95, 97, 129, 140, 140, 181, 198, 207, 231, 232, 241, 241, 241, 242, 248, 248, 252, 262, 267, 287, 287, 312, 326, 589, 589, 592, 592, 604, 604, 627, 636, 639, 654, 654, 655]}, "(0, 0, ζ)": {"ζ = 0": [-56, -56, 0, 0, 0, 63, 63, 63, 89, 93, 93, 96, 125, 125, 139, 186, 186, 217, 217, 237, 237, 240, 241, 247, 247, 249, 253, 265, 265, 290, 299, 311, 311, 589, 589, 590, 592, 604, 607, 631, 631, 640, 640, 654, 681], "ζ = 1/4*": [-50, -50, 20, 24, 24, 56, 56, 66, 88, 88, 89, 96, 125, 125, 139, 190, 190, 213, 213, 237, 237, 241, 243, 248, 248, 248, 251, 265, 265, 292, 299, 311, 311, 589, 589, 591, 592, 600, 607, 632, 632, 639, 639, 664, 679], "ζ = 1/2": [-39, -39, 32, 32, 36, 48, 48, 65, 82, 82, 90, 95, 126, 126, 140, 195, 195, 209, 209, 237, 237, 242, 245, 247, 249, 249, 249, 264, 264, 296, 297, 311, 311, 589, 589, 591, 592, 602, 604, 632, 632, 638, 638, 673, 677]}}, "density_of_states": {"bin_width_cm-1": 40, "percent_of_modes": [6, 8, 8, 7, 4, 9, 18, 7, 2, 0, 0, 0, 0, 0, 9, 11, 7], "percent_imaginary": 4.1}, "mean_frequency_cm-1": null, "zero_point_energy_meV_per_atom": null, "vibrational_entropy_J_per_K_mol_atoms": null, "isochoric_heat_capacity_J_per_K_mol_atoms": null}, "ground_state": {"method": "r²SCAN+rVV10", "program": "our DFT code", "energy_above_hull_meV_per_atom": 0, "magnetic_order": "none"}, "notes_on_the_results": {"notes": ["There are imaginary modes at 6 of the 6 wavevectors that were calculated. The lowest calculated mode is 56i cm⁻¹ at Γ. It has 81% of its kinetic energy on F and 17% on Sr. F moves furthest. So the crystal would distort at 0 K, unless zero-point motion prevents it. Heat can make such a structure stable, which harmonic phonons can't show.", "The sums over the modes don't count as values, since they need every mode to be real. With every imaginary mode, which is 4.1% of all, taken as a real one of the same size, the sums over the zone give a mean frequency of 289 cm⁻¹, a zero-point energy of 53.8 meV per atom, and at 298 K an entropy of 28.9 and a heat capacity of 20.4 J/(K·mol of atoms). The lowest gap in the spectrum runs from 97 to 119 cm⁻¹."]}, "run_times": {"this_property": ["Our DFT code, r²SCAN+rVV10 single point (15 atoms, 128 k-points): 16 s on 4 vCPUs (AMD EPYC).", "Our DFT code, r²SCAN+rVV10 single point, 61 runs: from 12 s (15 atoms, 128 k-points) to 56 s (30 atoms, 64 k-points) on 16 vCPUs (AMD EPYC), summing to 33 min.", "Our DFT code, r²SCAN DFPT permittivity and Born charges with their ground state (15 atoms, 64 k-points, further k-points of its own for the field's response): 25 s on 16 vCPUs (AMD EPYC).", "phonopy, phonon spectrum and thermal properties from given force constants (15 atoms): 4 s on 4 vCPUs (Intel Xeon).", "phonopy, phonon density of states from given force constants (15 atoms): 1 s on 4 vCPUs (Intel Xeon).", "phonopy, phonon dispersion from given force constants (15 atoms): 2 s on 4 vCPUs (Intel Xeon).", "Together these used 8.9 vCPU-hours."]}}